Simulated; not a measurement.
{"formula": "Ce2SbON", "space_group": "I-4m2", "property": "Bader charges", "method": {"name": "r²SCAN, with Bader's analysis of the density", "program": "our DFT code", "known_error": "In our tests on over 100 crystals, our DFT code's and VASP's mean charges of an element differed by 0.01 e in the median, and by about 0.3 e at most, in perchlorates, where our DFT code's match a calculation with all the electrons."}, "notes": ["A Bader charge is not an oxidation state: in a salt it's usually smaller, and in an alloy it also counts how the atoms share the space.", "Our own script averages the atoms' charges, and gives any maximum of the density on a bond between two like atoms of a non-metal or metalloid to those atoms.", "The values leave out spin–orbit coupling.", "The remaining notes are on the crystal's structure and ground state.", "The ground state's two gaps alone don't show whether spin–orbit coupling has inverted the bands.", "With spin–orbit coupling a gap in r²SCAN is usually too narrow, unless the bands are inverted, so it needn't be nearer the real one than the gap without."], "caution": "The crystal's structure or ground state is in some doubt; see the notes after the results.", "structure": {"cell": {"a": 3.972, "c": 12.738}, "sites": [["Ce", "4e", 0, 0, 0.3406], ["Sb", "2a", 0, 0, 0], ["O", "2c", 0, 0.5, 0.25], ["N", "2d", 0, 0.5, 0.75]], "relaxed_in": "r²SCAN", "starting_structure": "a guess, made by putting other elements into another crystal's structure, and relaxing or resizing it with learned potentials"}, "values": {"mean_charges_e": {"Ce": 1.96, "Sb": -1.2, "O": -1.25, "N": -1.48}, "mean_basin_volumes_Å3": {"Ce": 18.4, "Sb": 38.5, "O": 11.7, "N": 13.4}}, "ground_state": {"method": "r²SCAN", "program": "our DFT code", "energy_above_hull_meV_per_atom": 6, "magnetic_order": "none"}, "notes_on_the_results": {"notes": ["The remaining notes are on the crystal's structure and ground state.", "The crystal lies 6 meV per atom above another structure of this formula, one from our own calculations in space group Cmme.", "In r²SCAN, a gap as narrow as this crystal's is often half the real one, or less."]}, "run_times": {"this_property": ["Our DFT code, r²SCAN single point with Bader charges (5 atoms, 400 k-points): 23 s on 4 vCPUs (Intel Xeon)."]}}